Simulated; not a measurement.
{"reaction": "TaF5 + SiCl(CH3)3 → TaClF4 + SiF(CH3)3", "what": "Exchange of ligands in the gas: F on Ta changes places with Cl on the Si of SiCl(CH3)3.", "about": "One reaction of two uncharged molecules in the gas. The first is a precursor for atomic layer or chemical vapour deposition, a fragment of one or the product of its earlier exchanges, and the other a co-reactant, etchant, by-product or radical that it may meet. Such reactions run where doses overlap, and are only analogues of those on a surface. The reaction was listed by rule, so the same pair may react faster in another way, and its molecules may never have been made. Each is taken as a monomer, though some, such as BH3 and many of Al's, dimerise. Formulas show which atoms are joined, and no multiple bonds.", "method": {"program": "PySCF 2.15.1, in Gaussian basis sets with density fitting. Elements beyond Kr have scalar-relativistic core potentials, and lighter ones no relativity.", "search": "The learned potential OrbMol-v2 searched each molecule's shapes, conformers and spins. It sought the path from random guesses with the bonds half made, and by drawing the free molecules together, and followed each saddle down on both sides. Isomers of one complex are taken to interconvert freely.", "structures": "The lowest few forms of each molecule and the lowest path's saddles were relaxed in ωB97X-D3(BJ), in def2-TZVP with def2-SVP on C and H. So were that path's intermediates, and the reactants' complex and the deepest one where the potential binds them by over 34 kJ/mol, in one whole spin. That functional also gave the harmonic vibrations (by finite differences), the dipoles, the Mayer bond orders and the Hirshfeld charges, whose free atoms are spherical, spin-restricted Hartree–Fock ones.", "energies": "Single points on those structures in def2-TZVPD, with no counterpoise correction. ωB97M-V is the main method, and each molecule has the spin that is lowest in it. Open shells are unrestricted, and so is a singlet saddle, pair's complex or molecule with a partly filled d shell, where ωB97X-D3(BJ) finds that lower. Those states were tested for stability only in that functional, from which the others start. The d⁰ molecules of Cr, Ru and Os were tested too, unless a doubt says otherwise, but are taken as open shells only where all four functionals prefer that by 8 kJ/mol or more, since exact exchange favours it. Other singlet molecules are restricted and untested. r²SCAN has no exact exchange, and usually puts barriers too low. Spin–orbit coupling is left out, but for the levels of free O, OH and halogen atoms, which are from separate first-order PBE0 runs in our DFT code.", "CCSD(T)": "On restricted Hartree–Fock orbitals with a frozen core, in def2-TZVPP, plus MP2's change on going to def2-QZVPP. It isn't extrapolated to a complete basis. Transition metals' outer s and p shells, and the d shells of Ga to Br and In to I, are correlated in these valence bases with no counterpoise correction, which overbinds their saddles and complexes (by up to 26 kJ/mol, or 39%, in a few tests in MP2).", "thermal_terms": "Ideal gases at 1 bar, of rigid rotors with unscaled harmonic vibrations, each in one conformer. The entropy of modes under about 100 cm⁻¹ is damped by Grimme's formula. All the methods share these terms.", "rates": "Transition-state theory from the free reactants over each saddle, with Eckart's tunnelling. That is in series with their meeting, as hard spheres 5 Å across, and with the products' parting, by detailed balance with such a meeting (or for a single product, with its falling apart at kT/h). They're forward rates, in the limit of high pressure, with any complex in a steady state. An error of 10 kJ/mol changes one eightfold at 300 °C. The shared entropies' error can be tenfold too, and isn't in the spread."}, "known_errors": ["Against measurements on small molecules, ωB97M-V missed three of our five marks. Its reaction enthalpies are off by 7 kJ/mol on average (8%) in 27 cases with no transition metal, which passed, and by 20 (24%) in 14 with one, which missed. Its 16 rates of abstraction are off threefold on average, which passed. Its 12 other rates are off twentyfold, and their changes between like cases by 106%, which missed. The worst are its only two of transition metals: Ti(NMe2)4 with NH3 is ten million times too slow, for no known reason, and Fe(CO)4 with H2, which changes spin, 20,000 times too fast. Its 20 activation energies are off by 7 kJ/mol (42%), which missed. In that order CCSD(T), which lacks that Ti case, is off by 6%, 16%, elevenfold, eightfold and 21%. Four more cases have no calculated rate. Nearly all the rates are of silanes and germanes, and none is of Mo, W, Ru, Rh or Ir, nor of an exchange between centres, a silylation, an addition to an oxo or a transfer of O.", "In 47 random cases with a rate, most of them small, a separate search from other random starts gave one over ten times higher in 1 (2%), by 300,000 times, and over ten times lower in 2.", "DFT refines only the potential's lowest saddle for a stage, unless that fails. "], "molecules": {"TaF5": {"spin": "singlet", "reacting_bonds": ["Ta–F 1.85 Å, order 1.07"], "charges_e": ["Ta +1.04"], "dipole_D": 0.01, "symmetry_number": 6}, "SiCl(CH3)3": {"spin": "singlet", "reacting_bonds": ["Si–Cl 2.08 Å, order 1.09"], "charges_e": ["Si +0.39"], "dipole_D": 2.32, "symmetry_number": 3}, "TaClF4": {"spin": "singlet", "reacting_bonds": ["Ta–Cl 2.27 Å, order 1.19"], "charges_e": ["Ta +0.93"], "dipole_D": 0.63, "symmetry_number": 2}, "SiF(CH3)3": {"spin": "singlet", "reacting_bonds": ["Si–F 1.62 Å, order 1.07"], "charges_e": ["Si +0.45"], "dipole_D": 1.9, "symmetry_number": 3}}, "reaction_enthalpy_at_298_K_kJ_mol": {"ωB97M-V": -7.4, "PW6B95-D3(BJ)": -11.9, "PBE0-D3(BJ)": -6.8, "r²SCAN-D4": -9.7, "CCSD(T)": -10.4, "range": "5.1 kJ/mol, 55% of their mean size", "signs": "agree"}, "of_which_zero_point_kJ_mol": -0.1, "reaction_entropy_at_298_K_J_mol_K": 9.0, "ωB97M-V_reaction_free_energy_at_1_bar_kJ_mol": {"100 °C": -10.7, "200 °C": -11.4, "300 °C": -12.1, "400 °C": -12.8}, "paths": [{"whole_spin": "singlet", "tries": 128, "path": "The lowest found. A lower one may exist.", "stages": [{"saddle_between": "the reactants' complex and the products' complex, by descents on the potential, whose saddle is like this one", "imaginary_mode_cm-1": "189i", "enthalpy_over_the_free_reactants_at_298_K_kJ_mol": {"ωB97M-V": 21.3, "PW6B95-D3(BJ)": 23.9, "PBE0-D3(BJ)": 33.1, "r²SCAN-D4": 28.2, "range": "11.8 kJ/mol, 44% of their mean size", "signs": "agree"}, "of_which_zero_point_kJ_mol": 3.4, "entropy_at_298_K_J_mol_K": -170.7, "parting": ["Ta–F 2.03 Å, order 0.54", "Si–Cl 2.59 Å, order 0.41"], "forming": ["Ta–Cl 2.45 Å, order 0.68", "Si–F 1.98 Å, order 0.41"], "charge_on_the_first_reactants_atoms_e": -0.16, "structure_Å": "Ta 0.00 0.00 0.00; F 1.71 -0.46 -0.58; F -0.20 1.35 -1.51; F -0.79 -1.23 -1.18; F 0.67 1.44 1.01; F -0.21 -1.09 1.48; C -3.48 3.11 -1.38; H -3.69 3.96 -2.05; H -3.67 3.42 -0.35; H -4.18 2.30 -1.64; Si -1.70 2.63 -1.68; C -1.63 2.20 -3.49; H -2.27 2.89 -4.06; H -0.60 2.22 -3.89; H -2.02 1.18 -3.64; C -0.61 3.95 -0.98; H -1.06 4.94 -1.17; H 0.40 3.92 -1.40; H -0.52 3.82 0.11; Cl -2.22 1.01 0.26"}], "lowest_complexes_found": [{"what": "the products' complex", "enthalpy_over_the_free_reactants_at_298_K_kJ_mol": {"ωB97M-V": -76.3, "PW6B95-D3(BJ)": -76.7, "PBE0-D3(BJ)": -66.1, "r²SCAN-D4": -73.6, "range": "10.6 kJ/mol, 14% of their mean size", "signs": "agree"}, "entropy_at_298_K_J_mol_K": -151.2, "parting": ["Ta–F 2.21 Å, order 0.28", "Si–Cl 4.15 Å, order 0.00"], "forming": ["Ta–Cl 2.33 Å, order 1.08", "Si–F 1.70 Å, order 0.73"], "charge_on_the_first_reactants_atoms_e": -0.13}, {"what": "the reactants' complex", "enthalpy_over_the_free_reactants_at_298_K_kJ_mol": {"ωB97M-V": -52.4, "PW6B95-D3(BJ)": -51.3, "PBE0-D3(BJ)": -46.2, "r²SCAN-D4": -48.6, "range": "6.2 kJ/mol, 12% of their mean size", "signs": "agree"}, "entropy_at_298_K_J_mol_K": -151.6, "parting": ["Ta–F 1.90 Å, order 0.95", "Si–Cl 2.15 Å, order 0.83"], "forming": ["Ta–Cl 2.68 Å, order 0.37", "Si–F 3.27 Å, order 0.00"], "charge_on_the_first_reactants_atoms_e": -0.25}]}], "rates": {"°C": [100, 200, 300, 400], "log10_rate_constant_cm3_per_molecule_and_s": {"ωB97M-V": [-18.4, -17.6, -17.1, -16.8], "PW6B95-D3(BJ)": [-18.8, -17.9, -17.4, -17.0], "PBE0-D3(BJ)": [-20.0, -18.9, -18.2, -17.7], "r²SCAN-D4": [-19.4, -18.4, -17.8, -17.3], "range": [1.6, 1.3, 1.1, 0.9]}, "ωB97M-V_log10_chance_per_collision": [-8.8, -8.1, -7.6, -7.3], "ωB97M-V_limited_at_300_°C_by": "a saddle", "ωB97M-V_tunnelling_factor_at_the_highest_saddle": [1.0, 1.0, 1.0, 1.0]}, "run_times": ["search over shapes, conformers and spins, with the learned potential OrbMol-v2, 4 runs (6 to 14 atoms): 20 to 29 s each on 4 vCPUs (AMD EPYC).", "ωB97X-D3(BJ) relaxations and vibrations, and single points in four functionals, in PySCF, 4 runs (6 to 14 atoms): 149 to 489 s each on 8 vCPUs (AMD EPYC, Intel Xeon).", "search for a reaction's path, with the learned potential OrbMol-v2, 2 runs (20 atoms): 742 to 809 s each on 16 vCPUs (AMD EPYC).", "ωB97X-D3(BJ) saddle search and vibrations, and single points in four functionals, in PySCF (20 atoms): 1,650 s on 16 vCPUs (AMD EPYC).", "ωB97X-D3(BJ) relaxation of a complex, its vibrations, and single points in four functionals, in PySCF, 2 runs (20 atoms): 1,665 to 1,980 s each on 16 vCPUs (AMD EPYC).", "CCSD(T) in a triple-zeta basis, and MP2 in that and a quadruple-zeta one, in PySCF, 3 runs (6 to 14 atoms): 630 to 721 s each on 8 vCPUs (AMD EPYC).", "CCSD(T) in a triple-zeta basis, and MP2 in that and a quadruple-zeta one, in PySCF (14 atoms): 504 s on 16 vCPUs (AMD EPYC)."]}